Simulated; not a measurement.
{"formula": "LaNi2Al10", "space_group": "Cmcm", "property": "plasma frequency and Fermi velocity", "method": {"name": "r²SCAN", "program": "The DFT code and BoltzTraP2 26.3.1", "known_error": "In our tests on 28 metals, its plasma frequencies missed the measured ones by 13% in the median and were mostly too high, most of all in the magnets Fe and FeSn, at 1.7 and 2.6 times the measured."}, "notes": ["BoltzTraP2 interpolated the bands from 4275 irreducible k-points. The sums over the Fermi surface are at 300 K, without spin–orbit coupling. The plasma frequency is Drude's, unscreened. All electrons are taken to have one mean free path λ, which isn't calculated. Correlations that make electrons heavier are left out."], "structure": {"cell": {"a": 8.959, "b": 10.222, "c": 9.094}, "sites": [["La", "4c", 0, 0.1197, 0.25], ["Ni", "8d", 0.25, 0.25, 0], ["Al", "8e", 0.226, 0, 0], ["Al", "8f", 0, 0.1648, 0.6004], ["Al", "8f", 0, 0.3823, 0.0585], ["Al", "8g", 0.1458, 0.6216, 0.25], ["Al", "8g", 0.2357, 0.3641, 0.25]], "relaxed_in": "r²SCAN", "starting_structure": "a guess, made by putting other elements into a known structure and scaling its cell"}, "values": {"plasma_frequency_eV": 3.94, "rms_fermi_velocity_1e5_m_per_s": 4.48, "resistivity_times_mean_free_path_1e-16_ohm_m2": 15.5, "lowest_plasma_frequency_eV": 3.44, "highest_plasma_frequency_eV": 4.29, "resistivity_times_mean_free_path_along_best_axis_1e-16_ohm_m2": 13.6, "resistivity_times_mean_free_path_along_worst_axis_1e-16_ohm_m2": 19.1}, "ground_state": {"method": "r²SCAN", "program": "dft", "energy_above_hull_meV_per_atom": 48, "magnetic_order": "none"}, "notes_on_the_results": {"notes": ["The plasma frequency is 4.29 eV along c, 4.03 along a and 3.44 along b, with a root mean square of 3.94. On their own k-mesh, these sums have 0.47 states per eV and atom at the Fermi level.", "The resistivity times λ is 13.6 × 10⁻¹⁶ Ω m² along c, 14.8 along a and 19.1 along b, with a harmonic mean of 15.5."]}, "run_times": {"this_property": ["r²SCAN single point with band energies, 16 runs (26 atoms, 108 k-points): from 14 s (bands at 42 k-points) to 73 s (bands at 792 k-points) on 16 vCPUs (AMD EPYC), summing to 11 min.", "BoltzTraP2, band interpolation and Boltzmann transport, 5 runs (26 atoms): from 2 s (9 bands, 42 irreducible k-points) to 14 s (11 bands, 1,584 irreducible k-points) on 4 vCPUs (AMD EPYC), summing to 25 s.", "BoltzTraP2, band interpolation and Boltzmann transport (26 atoms, 11 bands, 4,275 irreducible k-points): 60 s on 32 vCPUs (Intel Xeon).", "Together these used 3.4 vCPU-hours."]}}